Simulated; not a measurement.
{"formula": "Zr3Pt12Ga", "space_group": "P4/mmm", "property": "plasma frequency and Fermi velocity", "method": {"name": "r²SCAN", "program": "The DFT code and BoltzTraP2 26.3.1", "known_error": "In our tests on 28 metals, its plasma frequencies missed the measured ones by 13% in the median and were mostly too high, most of all in the magnets Fe and FeSn, at 1.7 and 2.6 times the measured."}, "notes": ["BoltzTraP2 interpolated the bands from 1309 irreducible k-points. The sums over the Fermi surface are at 300 K, without spin–orbit coupling. The plasma frequency is Drude's, unscreened. All electrons are taken to have one mean free path λ, which isn't calculated. Correlations that make electrons heavier are left out."], "structure": {"cell": {"a": 4.003, "c": 15.914}, "sites": [["Zr", "1a", 0, 0, 0], ["Zr", "2g", 0, 0, 0.2555], ["Pt", "1c", 0.5, 0.5, 0], ["Pt", "1d", 0.5, 0.5, 0.5], ["Pt", "2h", 0.5, 0.5, 0.2528], ["Pt", "4i", 0, 0.5, 0.1265], ["Pt", "4i", 0, 0.5, 0.3785], ["Ga", "1b", 0, 0, 0.5]], "relaxed_in": "r²SCAN", "starting_structure": "a guess, made by putting other elements into a known structure and scaling its cell"}, "values": {"plasma_frequency_eV": 2.41, "rms_fermi_velocity_1e5_m_per_s": 3.51, "resistivity_times_mean_free_path_1e-16_ohm_m2": 33.6, "lowest_plasma_frequency_eV": 2.12, "highest_plasma_frequency_eV": 2.55, "resistivity_times_mean_free_path_along_best_axis_1e-16_ohm_m2": 30.8, "resistivity_times_mean_free_path_along_worst_axis_1e-16_ohm_m2": 41.1}, "ground_state": {"method": "r²SCAN", "program": "dft", "energy_above_hull_meV_per_atom": 1, "magnetic_order": "none"}, "notes_on_the_results": {"notes": ["The plasma frequency is 2.55 eV in the ab plane and 2.12 along c, with a root mean square of 2.41. On their own k-mesh, these sums have 0.29 states per eV and atom at the Fermi level.", "The resistivity times λ is 30.8 × 10⁻¹⁶ Ω m² in the ab plane and 41.1 along c, with a harmonic mean of 33.6."]}, "run_times": {"this_property": ["r²SCAN single point with band energies, 10 runs (16 atoms, 196 k-points): from 13 s (bands at 90 k-points) to 90 s (bands at 655 k-points) on 16 vCPUs (Intel Xeon), summing to 8.3 min.", "BoltzTraP2, band interpolation and Boltzmann transport, 5 runs (16 atoms, 11 bands): from 5 s (40 irreducible k-points) to 21 s (1,309 irreducible k-points) on 4 vCPUs (AMD EPYC), summing to 44 s.", "Together these used 2.3 vCPU-hours."]}}